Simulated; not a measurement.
{"formula": "YV2B6", "space_group": "P6/mmm", "property": "magnetic ground state among collinear orders", "method": {"name": "r²SCAN", "program": "dft", "known_error": "On metals of V to Ni other than oxides and halides in our tests, it told rightly whether a magnet has a net moment or is an antiferromagnet in 82 of 96, made strong magnets' net moments 14% too large on average, and gave moments to 13 of 22 that have no magnetic order. Its competing phases and elements may have used any of our builds. Put on one zero, their energies agreed within 0.13 meV per atom in nine of ten, but about one magnetic run in fifty ended in another state."}, "notes": ["The moments are spins alone, and a site's is that within a sphere whose radius is about 0.4 of its atom's shortest bond.", "Plain r²SCAN's moments in the antiferromagnetic metals that we tested were about right where the measured ones are large, but 1 to 2 μB too high where those are about 2 μB or less. Plain r²SCAN also gives moments, small or large, to many metals that have no magnetic order."], "caution": "Some of these results are doubtful; see the notes after them.", "structure": {"cell": {"a": 5.329, "c": 3.423}, "sites": [["Y", "1a", 0, 0, 0], ["V", "2c", "1/3", "2/3", 0], ["B", "6k", 0.3418, 0, 0.5]], "relaxed_in": "r²SCAN", "starting_structure": "a guess, made by putting other elements into a known structure and scaling its cell"}, "values": {"magnetic_order": "antiferromagnetic", "kind_of_order_is_decided_in_this_method": true, "net_moment_μB_per_formula_unit": 0.0, "site_moments_μB": {"V": [1.16, -1.16]}, "list_of_orders": [{"order": "the ground state's order (spins opposed in all of the V–V pairs at 3.08 Å and all at 3.42 Å)", "energy_meV_per_magnetic_atom": -126}, {"order": "spins opposed in all of the V–V pairs at 3.08 Å and none at 3.42 Å", "energy_meV_per_magnetic_atom": -78}, {"order": "spins opposed in 2/3 of the V–V pairs at 3.08 Å and all at 3.42 Å", "energy_meV_per_magnetic_atom": -69}, {"order": "spins opposed in 1/3 of the V–V pairs at 3.08 Å and none at 3.42 Å", "energy_meV_per_magnetic_atom": -34}, {"order": "parallel spins (0.5 μB on V)", "energy_meV_per_magnetic_atom": 0}]}, "ground_state": {"method": "r²SCAN", "program": "dft", "energy_above_hull_meV_per_atom": 172}, "notes_on_the_results": {"notes": ["By their coarse meshes of k-points, the list's energies can be several meV off.", "Spins are opposed in all of the V–V pairs at 3.08 Å and in all at 3.42 Å. Only some starts reach its moments, and DFT often gives such a metal moments that the real one lacks, so this one's may not be real.", "This is the lowest state found from 17 collinear starts. The list's distances and energies, per V, are from rougher runs with fewer k-points, on one structure close to the final one. With the two compared states relaxed and with the full k-points, this state lies 111 meV per V below the state without moments. The list leaves out further states, from −25 up."]}}